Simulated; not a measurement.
{"property": "migration barrier, by several methods", "host": "Ge", "host_structure": "diamond-cubic", "defect": "interstitial Co", "charge": 1, "unpaired_electrons": 2, "definition": "The highest point of the lowest path that was found on which the guest can travel without end in at least one direction, counted from the defect's lowest form (a form is a relaxed local minimum), at a fixed charge and spin. As for diffusion in equilibrium, the path needn't pass through that form, though a guest that starts there has to get out of it first. The guest may take a host atom's site while that atom stays beside it (within 3.3 Å for the lowest form, unless the path has a lower one, and about 4.7 Å on the way, or 0.3 Å more in the larger cell). It leaves out the energy to form the defect, and any trapping at others. That path is r²SCAN's, for travel in all three dimensions. A rough first look in r²SCAN tried the charges +2, +1 and 0, and set aside +2, for which it had no lowest form that held its carriers. This one was taken as the lowest of the rest over part of the gap. It needn't be the stable one at a given Fermi level.", "in_every_method": "The structures are r²SCAN's, in fixed supercells on the host's r²SCAN lattice, and the other methods' values are at those. A method shares the doubts of those that it builds on. There is no zero-point, thermal or spin–orbit term, and the two functionals have no added dispersion term. The number of unpaired electrons is held. A charged cell has a uniform background, and no correction, which would nearly cancel in a barrier.", "check_against_measurements": "The measured barriers were of guests and vacancies, mostly in silicon, all under 2.1 eV, and none of a halogen. RPA+ and CCSD(T) came no nearer than r²SCAN. The search can miss a lower form or path, which no later method would mend, and a measured barrier can include trapping or be along a harder direction.", "methods": [{"method": "r²SCAN", "program": "dft", "how": "Plane-wave PAW DFT, on the host's r²SCAN lattice, with the supercell fixed and all atoms free. Forms were relaxed from many starts and joined by climbing-image elastic bands, in r²SCAN at 420 eV, in 64 sites with 2×2×2 k-points. The search then went on from its low forms and hops in 216 sites with one mean-value k-point. In all it took 69 relaxations and 22 bands in r²SCAN. r²SCAN's barrier is from single points on the deciding structures, at 520 eV with 2×2×2 k-points. Those runs were made earlier, and aren't among the times below.", "known_error": "It missed 20 measured barriers in covalent semiconductors by 0.11 eV on average (at worst 0.75 too low).", "doubts": ["Some of these results are doubtful; see the notes after them."], "barrier_eV": 0.35, "notes_on_the_results": {"doubts": ["The search reached its limit of time before it had tried every likely hop, so a lower path is likelier than usual."]}}, {"method": "HSE06", "program": "dft", "how": "r²SCAN's value, plus the change from r²SCAN to HSE06 in self-consistent single points, in 64 sites at 520 eV with 2×2×2 k-points.", "known_error": "It missed 20 measured barriers in covalent semiconductors by 0.14 eV on average (at worst 0.76 too low).", "barrier_eV": 0.45}, {"method": "RPA+ on r²SCAN's orbitals", "program": "dft", "how": "r²SCAN's value, plus the change from r²SCAN to exact exchange with random-phase correlation and a local short-range correction, evaluated once on r²SCAN's orbitals. That is for the whole cell of 64 sites at 500 eV, without the cores' correlation, at the one k-point (½, ½, 0).", "known_error": "It missed 19 measured barriers in covalent semiconductors by 0.11 eV on average (at worst 0.78 too low). Another k-point moved its change by up to 0.24 eV in a test with a small gap, and by 0.03 or less in four others.", "barrier_eV": 0.35, "each_run_with_its_scf": ["63.3 minutes on 60 vCPUs, with 34 GiB", "26.2 minutes on 60 vCPUs, with 34 GiB"]}, {"method": "RPA+ on HSE06's orbitals", "program": "dft", "how": "HSE06's value, plus the change from HSE06 to exact exchange with random-phase correlation and a local short-range correction, evaluated once on HSE06's orbitals. That is for the whole cell of 64 sites at 500 eV, without the cores' correlation, at the one k-point (½, ½, 0).", "known_error": "It missed 20 measured barriers in covalent semiconductors by 0.11 eV on average (at worst 0.77 too low). Other k-points moved its change by up to 0.05 eV in five hops in Si and Ge.", "doubts": ["Some of these results are doubtful; see the notes after them."], "barrier_eV": 0.41, "each_run_with_its_scf": ["69.7 minutes on 60 vCPUs, with 49 GiB", "73.0 minutes on 60 vCPUs, with 49 GiB"], "notes_on_the_results": {"doubts": ["The program warned of gap_may_close, as given below."]}}, {"method": "CCSD(T) embedded in RPA+", "program": "dft", "how": "The value in RPA+ on HSE06's orbitals, plus the change when coupled cluster with singles, doubles and perturbative triples replaces it for a region around the defect, in the same cell and at the same k-point. It keeps about 8 to 11 virtual natural orbitals for each occupied one, with an MP2 correction for more. The rest of the crystal stays in RPA+.", "known_error": "It missed 20 measured barriers in covalent semiconductors by 0.11 eV on average (at worst 0.73 too low). A larger region or more virtual orbitals moved it by up to 0.03 eV in five simple closed-shell hops.", "why_null": "It wasn't run, since a region of whole shells, with all the nearest neighbours of the atoms that change, would have over about 33 occupied orbitals, the limit that was set for these machines' memory.", "barrier_eV": null}], "warnings_in_those_runs": {"gap_may_close": "In an SCF for embedding: The band gap may be spurious or overestimated because this calculation uses exact exchange with too few k-points."}, "structures": {"about": "r²SCAN's places in the smaller cell, in Å, of the atoms near the change, at the minimum and then at the saddle, where like atoms are paired by nearness. The saddle needn't lie beside the minimum, so the arrows needn't show a single hop, and an atom's periodic image may be nearer to the guest than the place that is shown.", "unit_cell_ang": [[5.675, 0.0, 0.0], [0.0, 5.675, 0.0], [0.0, 0.0, 5.675]], "supercell_ang": [[0.0, -11.35, 0.0], [-11.35, 0.0, 0.0], [0.0, 0.0, -11.35]], "atoms": ["Co 0.00 0.00 0.00 → 0.50 -0.29 0.41", "Ge 1.45 1.45 1.45 → 1.45 1.58 1.54", "Ge 2.85 0.00 -0.01 → 2.86 0.01 0.01", "Ge 1.45 -1.45 -1.46 → 1.40 -1.48 -1.54", "Ge -1.46 -1.45 1.45 → -1.46 -1.42 1.41", "Ge -1.46 1.45 -1.46 → -1.40 1.39 -1.42", "Ge 0.00 0.00 2.85 → 0.01 0.05 2.90", "Ge 0.00 -2.86 -0.01 → 0.00 -2.90 -0.04", "Ge 0.00 2.86 -0.01 → 0.00 2.85 0.00", "Ge -2.86 0.00 -0.01 → -2.87 0.00 -0.02", "Ge 0.00 0.00 -2.87 → -0.02 -0.02 -2.90"]}, "run_times": ["r²SCAN single point, in the DFT code, 2 runs (65 atoms): 69 to 156 s each on 16 vCPUs (AMD EPYC).", "HSE06 single point, in the DFT code, 2 runs (65 atoms): 513 to 523 s each on 16 vCPUs (AMD EPYC).", "HSE06 single point, in the DFT code (65 atoms): 478 s on 60 vCPUs (Intel Xeon).", "RPA+ single point on r²SCAN's orbitals, in the DFT code, 2 runs (65 atoms): 1,575 to 3,801 s each on 60 vCPUs (AMD EPYC, Intel Xeon).", "RPA+ single point on HSE06's orbitals, in the DFT code, 2 runs (65 atoms): 4,183 to 4,383 s each on 60 vCPUs (Intel Xeon)."]}